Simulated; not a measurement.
{"property": "local vibrational modes of a defect", "host": "3C-SiC", "formula": "SiC", "defect": "a vacancy of C paired with an interstitial H", "symbol": "v_C–H_i", "charge": "+1", "space_group_of_the_host": "F-43m", "series": ["Local modes of an interstitial H paired with another defect, in 3C-SiC", "Local modes of v_C–H_i in 3C-SiC, by charge", "Local modes of v_C–H_i(+1) across hosts"], "method": "Every value is calculated by DFT, and not measured, in the plane-wave PAW program VASP 6.6.1, and is in the meta-GGA r²SCAN unless it's under another method's name. The cell has 216 sites, on the lattice of r²SCAN in our DFT code, with one mean-value k-point, a cutoff of 500 eV and the PAW files C_GW_new, H_GW and Si. Its charge has a uniform background, and its forces no correction for that. Each run began with a rough one in PBEsol, from neutral atoms, whose mismatch in charge can set off a BRMIX warning there. The form and spin that it starts from were the lowest at this charge in HSE06, in a search of many sites, shapes and spins in our DFT code, on an earlier build, in which this charge is stable for some Fermi levels. That leaves out states whose carrier spreads into the host's bands. Such a search misses a lower form in about 4% of cases. r²SCAN relaxed that start, and moved the light atom (H#1) by ±0.02 Å along three axes. The other force constants began as the perfect supercell's in r²SCAN, with guessed springs for new bonds. Those that a local mode needs were then calculated, by further moves along it, until at least 95% of it lay along calculated moves. That analysis is by our own code. To compare methods, r²SCAN, the screened hybrid HSE06 and the GGAs PBEsol and RPBE were each set to relax the defect in a cell of 90 sites with one k-point, and to move it there along the highest of those modes, up to three (only the highest of a degenerate set), allowing for a small change in their shape. All keep that one lattice. Each method's own would change its values. A stretch's anharmonic levels solve Schrödinger's equation on r²SCAN's curve along that mode alone. That leaves out its coupling to bends, rotation and the neighbours' own motion, which matters most for H between two atoms or in a strong hydrogen bond. There is no dispersion term, spin–orbit coupling, temperature or zero-point expansion of the lattice.", "lab_check": "For modes of H, r²SCAN passed a check against 43 measured lines, mostly stretches, in Si, Ge, III–V and II–VI compounds and oxides. Taking the anharmonic fundamental where one is given, it was 3.3% off on average and 12% at worst, and its changes between defects in one host were 15% off, with the right sign in all 61 that were over 3%. Ten of those stretches have only a harmonic value, which was 5% too high on average. With the same anharmonic shifts, HSE06 was about 4% off (mostly too high), PBEsol 6% (mostly too low) and RPBE 3%. Over both H and heavier atoms, 45 isotope shifts were 4.6% off. Most of the measured lines were read in abstracts, reviews and tables, and no mode in a gap of the host's bands was among them.", "known_error": "Most defects' modes in such crystals differ by under 3% between this cell and a smaller one. But among those for which the smaller was given up, as here, they differed by up to 15%, and no cell larger than this one was tried. Harder PAW files at 950 eV changed 115 defects' modes by 0.5% on average and 7% at most. Moving every atom changed three defects' by at most 0.2%. A mode near a band's edge can count as local in one cell and not in another, and one can be missed if it's weakly localised, above all in a gap, or if it lies mostly on a displaced neighbour. Under 1,000 cm⁻¹ HSE06's values, which come from its forces, are now and then rough. ", "definitions": "A local mode here lies outside the perfect crystal's phonon bands (over 1% above their top, or in a gap and 2.5% clear of them), and has at least 30% of its kinetic energy on the light atoms and their neighbours. The defect's other atoms may have modes of their own, which are given apart, and only where they were calculated and lie over 2% above the bands. The point group is that of the atoms within about 3 Å of the defect, to 0.05 Å. Modes that it makes degenerate are given as one, at their mean, since the cell's shape and its k-points can split them, and can lower the point group too. Wavenumbers are harmonic unless they're called anharmonic, and are for each element's commonest isotope. Whether a mode shows in infrared absorption or Raman scattering isn't calculated. A light atom's force constants and own wavenumbers are with every other atom held, along its three principal axes, and aren't lines of a spectrum. Its quartiles are those of the wavenumbers among which its kinetic energy along that axis is shared once all atoms move. Inside the host's bands these are rough, since they rest mostly on the perfect crystal's force constants, and are no sharp lines. A small v is a vacancy.", "notes": ["A smaller cell, of 90 sites, was tried first and given up. A light atom's bond came out 0.6% off the search's.", "PBEsol has no value for a mode that may mix strongly with others in that method, or that it found unstable."], "structure_in_r²SCAN": {"shape": "One H lies between the sites, with 2 Si at 1.61 to 1.69 Å. A 4-fold site of C is empty, 1.02 Å from the H.", "point_group": "Cs, but within 0.15 Å of C2v", "atoms_Å": {"H#1": "0.000 0.000 0.000", "Si#2": "1.118 1.118 -0.275", "Si#3": "-1.181 -1.181 -0.233"}, "largest_force_left_eV/Å": 0.007}, "electrons_in_r²SCAN": {"net_spin_μB": 0, "least_gap_within_one_spin_at_the_k_point_eV": 1.65, "energies_of_other_net_spins_above_it_unrelaxed_with_90_sites_and_one_k_point_eV": {"2 μB": 1.55}}, "top_of_the_host's_phonon_bands_in_r²SCAN": "965 cm⁻¹, from the force constants of a perfect cell of 216 sites. Those lack the long-range field of the longest longitudinal optical waves, which may lie higher, or in a gap. Without that field a gap among the optical bands can also close, and a mode in it then isn't listed.", "local_modes": [{"r²SCAN_wavenumber_cm⁻¹": 1516, "degeneracy": 1, "lies": "57% above the host's phonon bands", "motion": "It mainly stretches Si#2–H#1.", "shares_of_its_kinetic_energy": {"H#1": 0.94}, "moves_for_a_longest_of_1": {"H#1": "-0.70 -0.70 0.18"}, "changes_of_bonds_with_those_moves": {"H#1–Si#2": 1.01, "H#1–Si#3": -0.95}, "direction_of_H#1's_move": "10° from a ⟨110⟩ direction", "isotopes_in_r²SCAN": [{"change": "D in place of H at H#1", "wavenumber_cm⁻¹": 1114, "shift_cm⁻¹": -402.9, "ratio_of_H's_to_D's": 1.362}], "anharmonic_in_r²SCAN": {"fundamental_cm⁻¹": "not given, as the stretch pulls on the neighbours too hard for one coordinate to describe it, which makes its harmonic value rough too", "change_in_Si#2–H#1_in_Å_and_energy_in_eV": ["-0.371 1.120", "-0.186 0.195", "0.000 0.000", "0.186 0.142", "0.371 0.638"]}, "by_method_with_90_sites_and_one_k_point_cm⁻¹": {"r²SCAN": 1505, "HSE06": 1481, "PBEsol": 1560, "RPBE": 1541}, "methods'_range_as_%_of_their_mean": 5.1}, {"r²SCAN_wavenumber_cm⁻¹": 991, "degeneracy": 1, "lies": "3% above the host's phonon bands, but so near them that the longest longitudinal optical waves, which the cell lacks, may reach it", "motion": "H#1 moves across its bonds to Si#2 and Si#3: a bend, or wag.", "shares_of_its_kinetic_energy": {"H#1": 0.74}, "moves_for_a_longest_of_1": {"H#1": "0.11 0.11 0.99"}, "changes_of_bonds_with_those_moves": {"H#1–Si#3": 0.29}, "direction_of_H#1's_move": "9° from a ⟨100⟩ direction", "isotopes_in_r²SCAN": [{"change": "D in place of H at H#1", "no_value": "It then mixes with other modes, or no longer counts as local."}], "by_method_with_90_sites_and_one_k_point_cm⁻¹": {"r²SCAN": 1024, "HSE06": 1008, "RPBE": 975}, "methods'_range_as_%_of_their_mean": 4.9}], "light_atoms_in_r²SCAN": [{"atom": "H#1", "neighbours_Å": {"Si#2": 1.605, "Si#3": 1.687}, "angle_between_them_°": 162, "principal_axes": [{"axis": "-0.69 -0.69 0.19", "force_constant_eV/Å²": 8.05, "own_wavenumber_cm⁻¹": 1474, "quartiles_cm⁻¹": [1520, 1520, 1520]}, {"axis": "0.13 0.14 0.98", "force_constant_eV/Å²": 3.31, "own_wavenumber_cm⁻¹": 945, "quartiles_cm⁻¹": [950, 990, 990]}, {"axis": "-0.71 0.71 0.00", "force_constant_eV/Å²": 2.93, "own_wavenumber_cm⁻¹": 890, "quartiles_cm⁻¹": [800, 950, 950]}], "harmonic_zero_point_energy_saved_by_D_meV": 59}], "bonds_by_method_with_90_sites_and_one_k_point_Å": {"H#1–Si#2": {"r²SCAN": 1.619, "HSE06": 1.625, "PBEsol": 1.625, "RPBE": 1.619}}, "host_crystal": {"primitive_cell_Å": ["2.1783 -2.1783 0.0000", "-2.1783 0.0000 -2.1783", "2.1783 2.1783 0.0000"], "supercell_matrices": {"216 sites": [[-3, 0, 3], [-3, 0, -3], [-3, -6, -3]], "90 sites": [[1, 2, 4], [-1, 3, 1], [-4, -3, -2]]}}, "run_times": ["r²SCAN relaxation, force constants and local modes, in VASP, in the small cell (90 atoms): 1,117 s on 16 vCPUs (AMD EPYC).", "r²SCAN relaxation, force constants and local modes, in VASP, in the main cell (216 atoms): 5,669 s on 16 vCPUs (Intel Xeon).", "r²SCAN relaxation and displacements, in VASP, in the small cell (90 atoms): 597 s on 16 vCPUs (AMD EPYC).", "HSE06 relaxation and displacements, in VASP, in the small cell (90 atoms): 1,044 s on 16 vCPUs (AMD EPYC).", "PBEsol relaxation and displacements, in VASP, in the small cell (90 atoms): 204 s on 16 vCPUs (AMD EPYC).", "RPBE relaxation and displacements, in VASP, in the small cell (90 atoms): 171 s on 16 vCPUs (AMD EPYC).", "r²SCAN single point at another spin, in VASP, in the small cell (90 atoms): 83 s on 16 vCPUs (AMD EPYC)."]}